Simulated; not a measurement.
{"formula": "RaSnS3", "space_group": "Pnma", "property": "orbital make-up of the electronic states", "method": {"name": "r²SCAN+rVV10, with Löwdin's projections of the states", "program": "our DFT code", "known_error": "In our tests on 61 crystals, our DFT code and VASP agreed within 0.05 eV on a centre and 1 point on a share nine times in ten, but another choice of orbitals often changes a share by 10 to 60% of itself, and typically moves a centre by 0.1 eV, or by 0.3 for an early metal's d and 0.7 for a metal's p."}, "notes": ["Our DFT code projects the states on free atoms' orbitals, made orthogonal by Löwdin's method, and our own script averages over energy, so counts and shares are approximate.", "A shell's centre is the mean energy of the middle 80% of its filled states, over all its element's atoms, and its marks are the means around their 10% and 90% points. Its count includes its share of the bonds, so a formally empty shell has one too.", "Energies are from the valence-band top, and states are counted down to −17 eV. A shell may have gaps between its marks, so its centre is a mean and needn't be a level. Weight in a distant band can pull a mark far out, and the centre too.", "The shares of the highest filled and the lowest empty state are means over any states that are degenerate with them. Those within 0.3 eV can differ, since a flatter band nearby can outweigh that state.", "The rest of the states lies in shells that aren't named, such as most elements' outer s, or in no orbital, as between the atoms. Most metals' empty p shells aren't projected on, so their neighbours' counts and shares take in part of that weight.", "The empty d shell of Ra is projected on for the shares, and not for the counts.", "The d shell of Ra is wide enough to take in part of the neighbours' states, so its weight in the filled states can be too high.", "These states are calculated without spin–orbit coupling, which would split Sn 5p.", "The remaining notes are on the crystal's structure and ground state.", "Nearly all the compounds of Ra from which the hull is built are copies of like elements' compounds, so a missing competing phase is likelier than usual.", "The gap in r²SCAN+rVV10 is typically 20 to 30% too narrow, by our tests."], "structure": {"cell": {"a": 8.723, "b": 3.965, "c": 14.82}, "sites": [["Ra", "4c", 0.0743, 0.25, 0.1727], ["Sn", "4c", 0.3356, 0.25, 0.9438], ["S", "4c", 0.2169, 0.25, 0.7939], ["S", "4c", 0.3317, 0.25, 0.5023], ["S", "4c", 0.4721, 0.25, 0.0989]], "relaxed_in": "r²SCAN+rVV10", "starting_structure": "a guess, made by putting other elements into another crystal's structure, with its cell estimated from like compounds, by learned potentials and a fit to DFT's volumes"}, "values": {"filled_shells": {"Sn 5s": {"electrons_per_atom": 1.2, "centre_eV": -7.77, "lower_mark_eV": -13.3, "upper_mark_eV": -5.5}, "Sn 5p": {"electrons_per_atom": 2.0, "centre_eV": null, "lower_mark_eV": null, "upper_mark_eV": -2.3}, "S 3p": {"electrons_per_atom": 4.9, "centre_eV": -1.86, "lower_mark_eV": -4.8, "upper_mark_eV": -0.6}}, "shares_within_0.3_eV_of_the_valence_band_top_percent": {"S 3p": 94, "Ra 6d": 2, "Sn 5p": 1, "the rest": 3}, "shares_within_0.3_eV_of_the_conduction_band_bottom_percent": {"S 3p": 45, "Sn 5s": 35, "Ra 6d": 8, "Sn 5p": 3, "the rest": 9}, "shares_of_the_highest_filled_state_percent": {"S 3p": 96, "Ra 6d": 1, "Sn 5p": 1, "the rest": 3}, "shares_of_the_lowest_empty_state_percent": {"S 3p": 45, "Sn 5s": 34, "Ra 6d": 10, "Sn 5p": 2, "the rest": 9}}, "ground_state": {"method": "r²SCAN+rVV10", "program": "our DFT code", "energy_above_hull_meV_per_atom": 5, "magnetic_order": "none"}, "notes_on_the_results": {"notes": ["Part of Sn 5p lies far down, among the s bands, which pull its lower mark down to −12.7 eV, and can pull its centre too, which comes out at −5.83 eV, so neither is given as a value."]}, "run_times": {"this_property": ["Our DFT code, r²SCAN+rVV10 single point with density of states, 2 runs (20 atoms, 63 k-points, 392-point k-mesh for the density of states): 84 to 99 s each on 16 vCPUs (Intel Xeon).", "Of these, the runs added for the analysis of the shells (methods run: r²SCAN+rVV10) used 26 vCPU-minutes.", "Of these, the runs added for the analysis of the band edges (methods run: r²SCAN+rVV10) used 22 vCPU-minutes.", "A calculation may also rest on runs that weren't added for it."]}}